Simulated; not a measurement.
{"material": "P4/mmm FePt(101) on P-1 CaGe₂O₅(010)", "family": "metals on semiconductors and insulators", "design": {"substrate": "CaGe2O5", "film": "FePt", "fit": 1}, "method": "One abrupt interface between two stoichiometric slabs in vacuum, at 0 K, with the film strained to the substrate. Each crystal was relaxed beforehand in r²SCAN+rVV10 in VASP. The learned potential PET-MAD ranked its faces and endings, and with D3 chose the arrangement, and but for a ferromagnet set the film's thinning and inner displacements and each slab's far face, which DFT holds as they are. r²SCAN+rVV10 in our DFT code (PAW, 480 eV, dipole correction) relaxed up to 6 Å on each side of the interface, and the same atoms of each slab alone, for up to three pairs of endings. The values are those of the pair with the highest work of separation less what its two cuts cost in the potential. Band edges are those of the unstrained bulk crystals in HSE06, plus any spin–orbit shift from r²SCAN in VASP, lined up by the atoms' potentials in each slab's middle, and followed to the interface along any field there.", "check_against_measurements": {"summary": "The barriers were compared with published measurements on 249 pairs, whatever face was measured and with a pair's two barriers related by its measured gap, and were 0.45 eV off for electrons and 0.53 for holes (root mean square), with the largest misses on wide gaps. Their differences between two substrates under one metal beat predicting none, though for electrons only narrowly without the gaps of over 5 eV, but those between two metals on one substrate didn't: they were 0.44 eV off against 0.38, though 70% of those measured at 0.2 eV or more had the right sign. The works were compared with those of 62 pairs, mostly from liquid drops on ceramics or glass and then raised by 28% (the median by which the solid metals' calculated surface energies exceed their liquids' measured surface tensions), and were 0.76 J/m² too high on average, most of all on nitrides, SiC and diamond, and their differences were worse than predicting none (1.04 against 0.54 J/m²). The dipole is unchecked. Where two metals' barriers were calculated to differ by 0.65 eV or more, the measured difference was typically a third of that, so a ranking of metals is the calculation's, and may not hold in real contacts. The 25 electron barriers that were calculated at 0.6 eV or less, with 1.5 eV or more for holes, were 0.5 eV too low on average. About a fifth of the library was added after this comparison: most of its magnets, ordered alloys and semimetals, every crystal of over 24 atoms, and those with Pr, Nd or a noble gas. Eleven electron barriers with those metals, seven of them Cr's, were then 0.77 eV off, or 0.43 without Cr on BN, which was 2.2 eV too low. Three more were stopped unfinished.", "properties": {"electron barrier": {"bar": "missed, with an error in a change of substrate of 0.63 eV, against a bar of 0.40 and 1.31 for predicting no change", "least_change_taken_as_resolved": "0.65 eV"}, "hole barrier": {"bar": "missed, with an error in a change of substrate of 0.80 eV, against a bar of 0.40 and 1.71 for predicting no change", "least_change_taken_as_resolved": "0.8 eV"}}, "failed": {"a barrier's change between two metals on one substrate": "an error of 0.44 eV, against a bar of 0.40 and 0.38 for predicting no change", "work of separation": "an error in a change of 1.04 J/m², against a bar of 0.45 and 0.54 for predicting no change"}}, "warnings": ["Nothing tests whether the two crystals would react, or whether this interface could be grown. Other faces, endings or oxygen contents can give very different values."], "caution": "Some of these results are doubtful; see the notes after them.", "substrate": {"formula": "CaGe2O5", "space_group": "P-1", "lattice_lengths_A": [5.413, 5.526, 6.858], "face": "(010)", "cells_in_the_ending": 1, "outer_planes_before_relaxing": "O, CaGeO at 1.6 Å, O at 2.0 Å, O₂ at 2.7 Å", "hse06_gap_eV": 4.67, "spin_orbit_coupling_included": true, "bare_ionisation_energy_eV": 8.84, "bare_electron_affinity_eV": 4.17}, "film": {"formula": "FePt", "space_group": "P4/mmm", "lattice_lengths_A": [2.727, 2.727, 3.709], "face": "(101)", "cells_in_the_ending": 1, "outer_planes_before_relaxing": "FePt, FePt at 2.2 Å", "bare_work_function_eV": 4.94}, "fit": "3 cells of FePt(101) on 1 of CaGe₂O₅(010), with [11-1] along [100], in 36.3 Å² and 100 atoms; the film is strained by +1.5% and −5.0% in the plane and +1.9% along its normal", "values": {"electron_barrier_eV": 1.02, "hole_barrier_eV": 3.65, "work_of_separation_J_per_m2": 1.61, "shortest_distance_across_A": 1.92, "interface_dipole_eV": -0.24}, "standard_errors": {}, "definitions": {"electron_barrier_eV": "The substrate's conduction edge less the Fermi level.", "hole_barrier_eV": "The Fermi level less the substrate's valence edge.", "work_of_separation_J_per_m2": "The energy to part the interface into two relaxed slabs, with the film still strained.", "shortest_distance_across_A": "The shortest distance between an atom of the substrate and one of the film.", "interface_dipole_eV": "How far joining raises the film's levels against the substrate's, from where a common vacuum level puts them."}, "search": ["the learned potential PET-MAD, with D3's dispersion, relaxed 32 placings, and has a work of separation of 2.12 J/m² for this one", "CaGe₂O₅ ends, before relaxing and in one cell of its face, in O, CaGeO at 1.6 Å, O at 2.0 Å, O₂ at 2.7 Å", "FePt ends, before relaxing and in one cell of its face, in FePt, FePt at 2.2 Å", "the potential has no spin, and was given Cr in place of Fe", "in the search, ferromagnetic FePt kept its bulk's structure throughout"], "other_endings": [], "bonding": "shortest distance across 1.92 Å (Fe–O, the film's atom first); contacts within 1.17 times their covalent radii and 0.7 Å of both atoms' shortest: Fe–O 5.5 per nm² at 1.92–1.94 Å, Pt–Ge 2.8 per nm² at 2.38 Å", "structure": {"cell_A": [[5.413, 0.0, 0.0], [1.399, 6.714, 0.0], [0.0, 0.0, 46.08]], "symbols": "O Ca Ge O O O O Ge Ge O O O O Ge Ca O O Ca Ge O O O O Ge Ge O O O O Ge Ca O O Ca Ge O O O O Ge Ge O O O O Ge Ca O O Ca Ge O O O O Ge Ge O O O O Ge Ca O Fe Pt Fe Pt Fe Pt Fe Pt Fe Pt Fe Pt Fe Pt Fe Pt Fe Pt Fe Pt Fe Pt Fe Pt Fe Pt Fe Pt Fe Pt Fe Pt Fe Pt Fe Pt", "substrate_atoms": 64, "positions_from_the_learned_potential_A": [[2.94, 3.0, 6.57], [2.66, 1.07, 7.71], [3.4, 4.18, 7.71], [4.82, 5.29, 7.7], [2.25, 5.44, 8.2], [3.71, 2.98, 9.05], [4.62, 0.6, 8.76], [6.04, 5.43, 9.1], [5.22, 2.08, 9.56], [0.8, 3.57, 9.45], [1.56, 1.28, 9.91], [4.55, 5.52, 10.48], [1.69, 5.6, 10.83], [3.17, 6.54, 10.89], [2.56, 3.34, 10.94], [4.52, 1.82, 11.2], [2.19, 0.34, 12.54], [5.55, 5.71, 12.73], [5.02, 2.42, 12.74], [1.08, 3.38, 12.76], [3.76, 3.58, 13.16], [5.2, 1.02, 13.78], [2.03, 5.36, 13.98], [2.18, 3.58, 14.33], [1.48, 0.22, 14.33], [2.32, 1.8, 14.68], [4.56, 6.14, 14.87], [6.01, 3.58, 15.49], [3.27, 3.78, 15.89], [4.74, 4.74, 15.91], [4.21, 1.45, 15.92], [0.76, 0.1, 16.11], [5.2, 5.27, 17.51], [1.76, 3.92, 17.7], [1.23, 0.63, 17.71], [2.7, 1.59, 17.73], [5.37, 1.79, 18.13], [2.81, 5.95, 18.75], [3.65, 3.57, 18.95], [3.79, 1.79, 19.3], [4.49, 5.15, 19.3], [3.94, 0.01, 19.65], [6.18, 4.35, 19.84], [2.21, 1.79, 20.47], [4.88, 1.99, 20.86], [0.94, 2.95, 20.88], [1.82, 6.38, 20.89], [3.77, 5.06, 21.08], [1.48, 3.47, 22.47], [3.4, 2.04, 22.72], [4.22, 5.57, 22.69], [5.71, 6.51, 22.76], [2.86, 6.57, 23.21], [4.45, 4.08, 23.62], [5.2, 1.8, 24.17], [6.66, 6.68, 24.48], [0.76, 3.3, 24.12], [1.31, 4.84, 24.82], [2.3, 2.5, 24.81], [4.99, 6.7, 25.3], [1.0, 0.11, 25.99], [2.49, 1.2, 26.08], [3.44, 4.68, 25.62], [4.88, 3.36, 27.03], [4.87, 4.8, 39.51], [4.84, 0.33, 39.51], [6.3, 5.59, 37.27], [3.59, 5.59, 37.27], [2.32, 6.37, 35.03], [5.02, 6.37, 35.03], [5.08, 4.92, 32.79], [5.05, 0.44, 32.79], [6.51, 5.7, 30.56], [3.81, 5.7, 30.56], [3.87, 4.25, 28.32], [5.24, 6.49, 28.32], [2.13, 0.33, 39.51], [3.5, 2.56, 39.51], [3.56, 1.11, 37.27], [0.86, 1.11, 37.27], [4.99, 1.9, 35.03], [2.29, 1.9, 35.03], [2.35, 0.44, 32.79], [3.72, 2.68, 32.79], [3.78, 1.23, 30.56], [1.07, 1.23, 30.56], [2.53, 6.49, 28.32], [2.5, 2.01, 28.32], [0.79, 2.56, 39.51], [2.16, 4.8, 39.51], [2.22, 3.35, 37.27], [4.93, 3.35, 37.27], [3.65, 4.13, 35.03], [0.95, 4.13, 35.03], [1.01, 2.68, 32.79], [2.38, 4.92, 32.79], [2.44, 3.47, 30.56], [5.15, 3.47, 30.56], [5.21, 2.01, 28.32], [1.16, 4.25, 28.32]], "relaxed_positions_A": [[2.94, 3.0, 6.57], [2.66, 1.07, 7.71], [3.4, 4.18, 7.71], [4.82, 5.29, 7.7], [2.25, 5.44, 8.2], [3.71, 2.98, 9.05], [4.62, 0.6, 8.76], [6.04, 5.43, 9.1], [5.22, 2.08, 9.56], [0.8, 3.57, 9.45], [1.56, 1.28, 9.91], [4.55, 5.52, 10.48], [1.69, 5.6, 10.83], [3.17, 6.54, 10.89], [2.56, 3.34, 10.94], [4.52, 1.82, 11.2], [2.19, 0.34, 12.54], [5.55, 5.71, 12.73], [5.02, 2.42, 12.74], [1.08, 3.38, 12.76], [3.76, 3.58, 13.16], [5.2, 1.02, 13.78], [2.03, 5.36, 13.98], [2.18, 3.58, 14.33], [1.48, 0.22, 14.33], [2.32, 1.8, 14.68], [4.56, 6.14, 14.87], [6.01, 3.58, 15.49], [3.27, 3.78, 15.89], [4.74, 4.74, 15.91], [4.21, 1.45, 15.92], [0.76, 0.1, 16.11], [5.2, 5.27, 17.51], [1.76, 3.92, 17.7], [1.23, 0.63, 17.71], [2.7, 1.59, 17.73], [5.37, 1.79, 18.13], [2.81, 5.95, 18.75], [3.65, 3.57, 18.95], [3.79, 1.79, 19.3], [4.49, 5.15, 19.3], [3.94, 0.01, 19.65], [6.18, 4.35, 19.84], [2.21, 1.79, 20.47], [4.88, 1.99, 20.86], [0.94, 2.95, 20.88], [1.82, 6.38, 20.89], [3.78, 5.07, 21.06], [1.48, 3.46, 22.46], [3.39, 2.02, 22.74], [4.23, 5.57, 22.68], [5.72, 6.5, 22.73], [2.88, 6.6, 23.14], [4.44, 4.08, 23.6], [5.21, 1.8, 24.12], [6.68, 6.68, 24.46], [0.76, 3.31, 24.12], [1.34, 4.85, 24.77], [2.3, 2.51, 24.8], [5.0, 6.72, 25.27], [1.03, 0.11, 25.92], [2.51, 1.21, 26.06], [3.45, 4.64, 25.63], [4.84, 3.38, 26.91], [4.88, 4.81, 39.48], [4.85, 0.34, 39.48], [6.31, 5.6, 37.25], [3.6, 5.6, 37.25], [2.33, 6.38, 35.01], [5.03, 6.38, 35.01], [5.01, 4.85, 32.82], [4.99, 0.37, 32.78], [6.42, 5.57, 30.61], [3.69, 5.59, 30.58], [3.93, 4.12, 28.44], [5.27, 6.4, 28.44], [2.14, 0.34, 39.48], [3.51, 2.57, 39.48], [3.57, 1.12, 37.25], [0.87, 1.12, 37.25], [5.0, 1.91, 35.01], [2.3, 1.91, 35.01], [2.26, 0.38, 32.8], [3.66, 2.61, 32.8], [3.66, 1.11, 30.6], [0.94, 1.1, 30.52], [2.47, 6.44, 28.22], [2.45, 1.87, 28.35], [0.81, 2.57, 39.48], [2.17, 4.81, 39.48], [2.24, 3.36, 37.25], [4.94, 3.36, 37.25], [3.67, 4.15, 35.01], [0.96, 4.15, 35.01], [0.95, 2.6, 32.81], [2.32, 4.85, 32.8], [2.34, 3.32, 30.61], [5.06, 3.34, 30.58], [5.17, 1.98, 28.21], [1.32, 4.23, 28.43]], "largest_force_eV_per_A": 0.058}, "notes_on_the_results": {"known_limit": "An outer plane is only partly filled on CaGe₂O₅(010) (which keeps O of a plane of CaGeO₂). Such a face's bare levels may be far from a real surface's, and so may the line-up where the crystals hardly bond. The crystals have begun to react or mix, which the values include, where atoms have lost at least half of their shortest bonds to their own crystal and are bonded to the other: 1 O of CaGe₂O₅ (from Ge to Fe). Against measurements of liquid metals on crystals with a gap, this method's works of separation did worse than predicting no change. They are those of ideal, clean faces, and can be many times the measured ones, above all on diamond, SiC and nitrides.", "warnings": ["The interface has rearranged, moving an atom of O in CaGe₂O₅ by 2.5 Å. The work includes that, and another search could end elsewhere."]}, "run_times": ["structure search with the learned potential PET-MAD and D3 (100 atoms): 256 s on 16 vCPUs (AMD EPYC).", "r²SCAN+rVV10 potentials and edges of a bulk crystal in our DFT code (16 atoms): 7 s on 16 vCPUs (AMD EPYC).", "HSE06 band edges of a bulk crystal in our DFT code (16 atoms): 16 s on 16 vCPUs (AMD EPYC).", "r²SCAN+rVV10 relaxation of a slab in our DFT code, 3 runs (36 to 100 atoms): 86 to 1,835 s each on 16 vCPUs (AMD EPYC, Intel Xeon).", "r²SCAN+rVV10 single point of a slab in our DFT code (100 atoms): 375 s on 60 vCPUs (Intel Xeon).", "r²SCAN+rVV10 single point of a slab in our DFT code, 2 runs (36 to 64 atoms): 78 to 360 s each on 16 vCPUs (AMD EPYC, Intel Xeon)."]}